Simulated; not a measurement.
{"material": "I4/mmm Ba₄Sb₂O(001) on Aem2 Bi₂TeO₅(100)", "family": "junctions of semiconductors and insulators", "design": {"substrate": "Bi2TeO5", "film": "Ba4Sb2O", "fit": 1}, "method": "One abrupt interface between two stoichiometric slabs in vacuum, at 0 K, with the film strained to the substrate. Indices are on the axes of each space group's standard setting. Each crystal was relaxed beforehand in r²SCAN+rVV10 in VASP. The learned potential PET-MAD ranked its faces and endings, and with D3 chose the arrangement, and but for magnetic metals and some other magnets set the film's thinning and inner displacements and each slab's far face, which DFT holds as they are. r²SCAN+rVV10 in our DFT code (PAW, 480 eV, dipole correction) relaxed up to 6 Å on each side of the interface, and the same atoms of each slab alone, for up to three pairs of endings. The values are those of the pair with the highest work of separation less the cost of its two cuts, which is the potential's less what the bare slabs gain in DFT. Band edges are those of the unstrained bulk crystals in HSE06, plus any spin–orbit shift from r²SCAN in VASP, lined up by the atoms' potentials in each slab's middle, and followed to the interface along any field there.", "check_against_measurements": {"summary": "The valence offsets were compared with published measurements on 103 pairs, whatever face was measured, and the conduction offsets on 40, many of them derived from measured gaps. They were 0.91 and 0.93 eV off (root mean square). Half of the valence offsets were within 0.38 eV, but 19 missed by over 1 eV, and the worst by 3.9 eV. Sorted afterwards, those with a face that is said to be made neutral by a partly filled plane, or with a warning of a field, did no better than predicting no change, and those with a gap of over 6 eV were about 1.2 eV off. The work and the dipole are unchecked. About a fifth of the library was added after this comparison: most of its magnets, ordered alloys and semimetals, every crystal of over 24 atoms, and those with Pr, Nd or a noble gas.", "properties": {"valence offset": {"bar": "missed, with a mean error in a change of 0.92 eV, against a bar of 0.35 and 1.76 for predicting no change", "least_change_taken_as_resolved": "0.95 eV"}, "conduction offset": {"bar": "missed, with a mean error in a change of 0.70 eV, against a bar of 0.35 and 1.42 for predicting no change", "least_change_taken_as_resolved": "0.95 eV"}}}, "known_limit": "Our DFT code often warns that a k-mesh, which is shifted off Γ, lacks the crystal's symmetry. For 107 bulk crystals with that warning, the HSE06 gaps were within 0.1 eV of VASP's. Its effect on the slabs is untested.", "warnings": ["Only those faces of Bi₂TeO₅ that have small cells were tried, so it may have one of lower energy.", "Nothing tests how far the two crystals would react in time, or whether this interface could be grown. Other faces, endings or oxygen contents can give very different values."], "substrate": {"formula": "Bi2TeO5", "space_group": "Aem2", "lattice_lengths_A": [11.521, 16.439, 5.494], "face": "(100)", "cells_in_the_ending": 1, "outer_planes_before_relaxing": "O₂, BiTe₂ at 0.7 Å, O₂ at 1.6 Å, O₂ at 2.3 Å", "on_the_relaxed_bare_face": "each element's outermost atom lies at a depth of 0.0 Å for O, 0.6 Å for Bi and 0.7 Å for Te", "hse06_gap_eV": 3.09, "r2scan_rvv10_gap_without_spin_orbit_coupling_eV": 2.47, "spin_orbit_coupling_included": true, "bare_ionisation_energy_eV": 6.16, "bare_electron_affinity_eV": 3.07}, "film": {"formula": "Ba4Sb2O", "space_group": "I4/mmm", "lattice_lengths_A": [5.251, 5.251, 18.231], "face": "(001)", "cells_in_the_ending": 1, "outer_planes_before_relaxing": "Ba, Sb at 0.6 Å", "on_the_relaxed_bare_face": "each element's outermost atom lies at a depth of 0.0 Å for Ba, 0.5 Å for Sb and 2.6 Å for O", "note": "The lattice lengths are the unstrained crystal's, and the bare levels the strained film's.", "hse06_gap_eV": 0.96, "r2scan_rvv10_gap_without_spin_orbit_coupling_eV": 0.91, "spin_orbit_coupling_included": true, "bare_ionisation_energy_eV": 3.71, "bare_electron_affinity_eV": 2.75}, "fit": "3 cells of Ba₄Sb₂O(001) on 2 of Bi₂TeO₅(100), with [010] along [001], in 90.3 Å² and 191 atoms; the film is strained by +4.6% and +4.3% in the plane and −2.5% along its normal", "values": {"valence_offset_eV": 2.09, "conduction_offset_eV": -0.04, "work_of_separation_J_per_m2": 0.62, "shortest_distance_across_A": 2.64, "interface_dipole_eV": -0.37, "alignment": "between types I and II, as the two conduction edges are nearly level"}, "standard_errors": {}, "definitions": {"valence_offset_eV": "The film's valence edge less the substrate's.", "conduction_offset_eV": "The film's conduction edge less the substrate's.", "work_of_separation_J_per_m2": "The energy to part the interface into two relaxed slabs, with the film still strained.", "shortest_distance_across_A": "The shortest distance between an atom of the substrate and one of the film.", "interface_dipole_eV": "How far joining raises the film's levels against the substrate's, from where a common vacuum level puts them."}, "search": ["the learned potential PET-MAD, with D3's dispersion, relaxed 32 placings, and has a work of separation of 0.60 J/m² for this one", "Bi₂TeO₅ ends, before relaxing and in one cell of its face, in O₂, BiTe₂ at 0.7 Å, O₂ at 1.6 Å, O₂ at 2.3 Å", "Ba₄Sb₂O ends, before relaxing and in one cell of its face, in Ba, Sb at 0.6 Å"], "other_endings": [], "bonding": "shortest distance across 2.64 Å (Ba–O, the film's atom first); contacts within 1.17 times their covalent radii and 0.7 Å of both atoms' shortest: Ba–O 4.4 per nm² at 2.64–2.66 Å", "structure": {"cell_A": [[5.494, 0.0, 0.0], [0.0, 16.439, 0.0], [0.0, 0.0, 60.48]], "symbols": "O O Bi Te Te O O O O O Bi Bi Bi O O O O O O Bi Bi Bi O O O O O Te Te Bi O O O O Bi Te Te O O O O O Bi Bi Bi O O O O O O Bi Bi Bi O O O O O Te Te Bi O O O O Bi Te Te O O O O O Bi Bi Bi O O O O O O Bi Bi Bi O O O O O Te Te Bi O O O O Bi Te Te O O O O O Bi Bi Bi O O O O O O Bi Bi Bi O O O O O Te Te Bi O O Ba Sb Ba Ba O Sb Ba Ba Sb Ba Ba O Sb Ba Ba Sb Ba Ba O Sb Ba Ba Sb Ba Ba O Sb Ba Ba Sb Ba Ba O Sb Ba Ba Sb Ba Ba O Sb Ba Ba Sb Ba Ba O Sb Ba Ba Sb Ba Ba O Sb Ba Ba Sb Ba Ba O Sb Ba", "substrate_atoms": 128, "positions_from_the_learned_potential_A": [[1.61, 5.81, 6.58], [1.6, 2.39, 6.58], [0.24, 4.11, 7.16], [2.98, 6.9, 7.27], [2.97, 1.32, 7.28], [4.08, 5.64, 8.12], [4.06, 2.6, 8.12], [2.12, 7.55, 8.8], [2.12, 0.67, 8.81], [0.9, 4.1, 9.1], [2.83, 4.11, 10.14], [0.23, 6.83, 10.27], [0.23, 1.39, 10.26], [1.77, 5.58, 11.32], [1.77, 2.64, 11.32], [4.1, 0.0, 11.53], [1.35, 0.0, 11.53], [4.52, 2.64, 11.74], [4.52, 5.58, 11.74], [2.98, 1.4, 12.79], [2.98, 6.82, 12.79], [0.08, 4.11, 12.91], [3.63, 4.11, 13.94], [4.87, 0.73, 14.26], [4.87, 7.49, 14.26], [1.32, 2.61, 14.94], [1.32, 5.61, 14.94], [0.28, 1.31, 15.78], [0.28, 6.91, 15.78], [2.9, 4.11, 15.86], [4.43, 2.39, 16.53], [4.43, 5.83, 16.53], [1.68, 5.83, 18.04], [1.68, 2.39, 18.04], [0.16, 4.11, 18.71], [3.03, 6.91, 18.79], [3.03, 1.31, 18.79], [4.07, 5.61, 19.64], [4.07, 2.61, 19.64], [2.13, 7.49, 20.32], [2.13, 0.73, 20.32], [0.89, 4.11, 20.64], [2.83, 4.11, 21.66], [0.23, 6.82, 21.78], [0.23, 1.4, 21.78], [1.77, 5.58, 22.84], [1.77, 2.64, 22.84], [4.1, 0.0, 23.05], [1.35, 0.0, 23.05], [4.49, 2.61, 23.29], [4.49, 5.6, 23.28], [2.94, 1.36, 24.26], [2.93, 6.87, 24.26], [0.0, 4.11, 24.47], [3.54, 4.06, 25.49], [4.94, 0.59, 25.82], [4.87, 7.66, 25.85], [1.01, 2.75, 26.56], [1.06, 5.53, 26.51], [0.07, 1.35, 27.41], [0.11, 6.91, 27.38], [2.72, 4.09, 27.38], [3.89, 2.07, 27.93], [4.01, 6.06, 27.97], [4.36, 14.03, 6.58], [4.35, 10.61, 6.58], [2.99, 12.33, 7.16], [0.23, 15.12, 7.27], [0.23, 9.54, 7.28], [1.33, 13.85, 8.12], [1.32, 10.82, 8.12], [4.87, 15.77, 8.8], [4.87, 8.89, 8.81], [3.64, 12.32, 9.1], [0.09, 12.33, 10.14], [2.98, 15.05, 10.27], [2.98, 9.61, 10.26], [4.52, 13.8, 11.32], [4.52, 10.86, 11.32], [1.35, 8.22, 11.53], [4.1, 8.22, 11.53], [1.77, 10.86, 11.74], [1.77, 13.8, 11.74], [0.23, 9.62, 12.79], [0.23, 15.04, 12.79], [2.83, 12.33, 12.91], [0.89, 12.33, 13.94], [2.13, 8.95, 14.26], [2.13, 15.7, 14.26], [4.07, 10.83, 14.94], [4.07, 13.83, 14.94], [3.03, 9.53, 15.78], [3.03, 15.13, 15.78], [0.16, 12.33, 15.86], [1.68, 10.61, 16.53], [1.68, 14.05, 16.53], [4.43, 14.05, 18.04], [4.43, 10.61, 18.04], [2.9, 12.33, 18.71], [0.28, 15.13, 18.79], [0.28, 9.53, 18.79], [1.32, 13.83, 19.64], [1.32, 10.83, 19.64], [4.87, 15.7, 20.32], [4.87, 8.95, 20.32], [3.63, 12.33, 20.64], [0.08, 12.33, 21.66], [2.98, 15.04, 21.78], [2.98, 9.62, 21.78], [4.52, 13.8, 22.84], [4.52, 10.86, 22.84], [1.35, 8.22, 23.05], [4.1, 8.22, 23.05], [1.8, 10.88, 23.26], [1.76, 13.75, 23.22], [0.25, 9.66, 24.33], [0.24, 15.02, 24.31], [2.83, 12.34, 24.41], [0.9, 12.22, 25.44], [2.16, 9.03, 25.77], [2.28, 15.35, 25.7], [4.32, 10.7, 26.5], [4.6, 14.07, 26.56], [3.13, 9.48, 27.3], [3.16, 15.03, 27.31], [0.31, 12.29, 27.4], [1.98, 10.76, 28.06], [2.25, 13.5, 27.93], [2.9, 12.12, 53.9], [0.15, 14.86, 53.37], [0.15, 1.16, 51.05], [2.9, 14.86, 51.04], [2.9, 1.16, 51.32], [0.15, 14.86, 48.51], [2.89, 1.16, 47.94], [0.15, 14.86, 45.03], [2.9, 12.12, 44.46], [2.89, 14.86, 42.04], [0.15, 1.16, 42.04], [0.15, 14.86, 42.04], [2.9, 1.16, 39.63], [0.15, 14.86, 39.05], [2.89, 12.12, 36.15], [0.15, 14.86, 35.57], [0.16, 1.15, 33.14], [2.86, 14.85, 33.13], [2.93, 1.16, 33.14], [0.01, 14.88, 30.72], [2.94, 1.16, 30.26], [2.9, 6.64, 53.9], [0.15, 9.38, 53.37], [0.15, 12.12, 51.05], [2.9, 9.38, 51.04], [2.9, 12.12, 51.32], [0.15, 9.38, 48.51], [2.89, 12.12, 47.94], [0.15, 9.38, 45.03], [2.9, 6.64, 44.46], [2.89, 9.38, 42.04], [0.15, 12.12, 42.04], [0.15, 9.38, 42.04], [2.9, 12.12, 39.63], [0.15, 9.38, 39.05], [2.89, 6.64, 36.15], [0.15, 9.38, 35.57], [0.1, 12.12, 33.12], [2.85, 9.41, 33.17], [2.85, 12.13, 33.22], [5.48, 9.34, 30.78], [2.81, 12.15, 30.15], [2.9, 1.16, 53.9], [0.15, 3.9, 53.37], [0.15, 6.64, 51.05], [2.9, 3.9, 51.04], [2.9, 6.64, 51.32], [0.15, 3.9, 48.51], [2.89, 6.64, 47.94], [0.15, 3.9, 45.03], [2.9, 1.16, 44.46], [2.89, 3.9, 42.04], [0.15, 6.64, 42.04], [0.15, 3.9, 42.04], [2.9, 6.64, 39.63], [0.15, 3.9, 39.05], [2.89, 1.16, 36.15], [0.15, 3.9, 35.57], [0.17, 6.63, 33.15], [2.95, 3.9, 33.15], [2.92, 6.64, 33.17], [0.39, 3.86, 30.74], [2.96, 6.73, 30.3]], "relaxed_positions_A": [[1.61, 5.81, 6.58], [1.6, 2.39, 6.58], [0.24, 4.11, 7.16], [2.98, 6.9, 7.27], [2.97, 1.32, 7.28], [4.08, 5.64, 8.12], [4.06, 2.6, 8.12], [2.12, 7.55, 8.8], [2.12, 0.67, 8.81], [0.9, 4.1, 9.1], [2.83, 4.11, 10.14], [0.23, 6.83, 10.27], [0.23, 1.39, 10.26], [1.77, 5.58, 11.32], [1.77, 2.64, 11.32], [4.1, 0.0, 11.53], [1.35, 0.0, 11.53], [4.52, 2.64, 11.74], [4.52, 5.58, 11.74], [2.98, 1.4, 12.79], [2.98, 6.82, 12.79], [0.08, 4.11, 12.91], [3.63, 4.11, 13.94], [4.87, 0.73, 14.26], [4.87, 7.49, 14.26], [1.32, 2.61, 14.94], [1.32, 5.61, 14.94], [0.28, 1.31, 15.78], [0.28, 6.91, 15.78], [2.9, 4.11, 15.86], [4.43, 2.39, 16.53], [4.43, 5.83, 16.53], [1.68, 5.83, 18.04], [1.68, 2.39, 18.04], [0.16, 4.11, 18.71], [3.03, 6.91, 18.79], [3.03, 1.31, 18.79], [4.07, 5.61, 19.64], [4.07, 2.61, 19.64], [2.13, 7.49, 20.32], [2.13, 0.73, 20.32], [0.89, 4.11, 20.64], [2.83, 4.11, 21.66], [0.23, 6.82, 21.78], [0.23, 1.4, 21.78], [1.77, 5.58, 22.84], [1.77, 2.64, 22.84], [4.1, 0.0, 23.05], [1.35, 0.0, 23.05], [4.48, 2.61, 23.26], [4.5, 5.6, 23.28], [2.96, 1.36, 24.27], [2.93, 6.88, 24.26], [-0.0, 4.1, 24.47], [3.53, 4.03, 25.45], [4.97, 0.58, 25.79], [4.93, 7.71, 25.92], [1.0, 2.74, 26.52], [1.03, 5.49, 26.47], [0.07, 1.34, 27.39], [0.12, 6.84, 27.42], [2.71, 4.07, 27.35], [3.85, 1.99, 27.86], [3.94, 6.11, 27.9], [4.36, 14.03, 6.58], [4.35, 10.61, 6.58], [2.99, 12.33, 7.16], [0.23, 15.12, 7.27], [0.23, 9.54, 7.28], [1.33, 13.85, 8.12], [1.32, 10.82, 8.12], [4.87, 15.77, 8.8], [4.87, 8.89, 8.81], [3.64, 12.32, 9.1], [0.09, 12.33, 10.14], [2.98, 15.05, 10.27], [2.98, 9.61, 10.26], [4.52, 13.8, 11.32], [4.52, 10.86, 11.32], [1.35, 8.22, 11.53], [4.1, 8.22, 11.53], [1.77, 10.86, 11.74], [1.77, 13.8, 11.74], [0.23, 9.62, 12.79], [0.23, 15.04, 12.79], [2.83, 12.33, 12.91], [0.89, 12.33, 13.94], [2.13, 8.95, 14.26], [2.13, 15.7, 14.26], [4.07, 10.83, 14.94], [4.07, 13.83, 14.94], [3.03, 9.53, 15.78], [3.03, 15.13, 15.78], [0.16, 12.33, 15.86], [1.68, 10.61, 16.53], [1.68, 14.05, 16.53], [4.43, 14.05, 18.04], [4.43, 10.61, 18.04], [2.9, 12.33, 18.71], [0.28, 15.13, 18.79], [0.28, 9.53, 18.79], [1.32, 13.83, 19.64], [1.32, 10.83, 19.64], [4.87, 15.7, 20.32], [4.87, 8.95, 20.32], [3.63, 12.33, 20.64], [0.08, 12.33, 21.66], [2.98, 15.04, 21.78], [2.98, 9.62, 21.78], [4.52, 13.8, 22.84], [4.52, 10.86, 22.84], [1.35, 8.22, 23.05], [4.1, 8.22, 23.05], [1.8, 10.9, 23.21], [1.75, 13.73, 23.18], [0.27, 9.69, 24.35], [0.25, 15.01, 24.32], [2.81, 12.35, 24.4], [0.87, 12.19, 25.38], [2.27, 9.12, 25.61], [2.35, 15.24, 25.6], [4.36, 10.68, 26.49], [4.67, 14.11, 26.58], [3.14, 9.45, 27.22], [3.17, 15.0, 27.26], [0.32, 12.26, 27.36], [1.99, 10.73, 27.97], [2.31, 13.44, 27.83], [2.83, 12.17, 53.77], [0.09, 14.9, 53.24], [0.09, 1.2, 50.92], [2.84, 14.91, 50.92], [2.84, 1.21, 51.2], [0.09, 14.9, 48.39], [2.83, 1.21, 47.81], [0.09, 14.91, 44.91], [2.83, 12.16, 44.33], [2.83, 14.9, 41.92], [0.09, 1.21, 41.92], [0.09, 14.9, 41.92], [2.83, 1.2, 39.5], [0.09, 14.91, 38.93], [2.83, 12.17, 36.02], [0.09, 14.9, 35.45], [0.1, 1.2, 33.03], [2.81, 14.88, 33.05], [2.87, 1.21, 32.97], [-0.02, 14.93, 30.58], [2.85, 1.14, 30.18], [2.83, 6.69, 53.77], [0.09, 9.42, 53.24], [0.09, 12.16, 50.92], [2.84, 9.43, 50.92], [2.84, 12.17, 51.2], [0.09, 9.42, 48.39], [2.83, 12.17, 47.81], [0.09, 9.43, 44.91], [2.83, 6.69, 44.33], [2.83, 9.42, 41.92], [0.09, 12.17, 41.92], [0.09, 9.42, 41.92], [2.83, 12.16, 39.5], [0.09, 9.43, 38.93], [2.83, 6.69, 36.02], [0.09, 9.43, 35.45], [0.06, 12.17, 33.03], [2.8, 9.46, 33.1], [2.8, 12.17, 33.13], [5.43, 9.41, 30.65], [2.8, 12.13, 30.08], [2.83, 1.21, 53.77], [0.09, 3.94, 53.24], [0.09, 6.68, 50.92], [2.84, 3.95, 50.92], [2.84, 6.69, 51.2], [0.09, 3.94, 48.39], [2.83, 6.69, 47.81], [0.09, 3.95, 44.91], [2.83, 1.21, 44.33], [2.83, 3.94, 41.92], [0.09, 6.69, 41.92], [0.09, 3.95, 41.92], [2.83, 6.68, 39.5], [0.09, 3.95, 38.93], [2.83, 1.21, 36.02], [0.09, 3.95, 35.45], [0.1, 6.68, 33.04], [2.89, 3.95, 33.02], [2.86, 6.68, 33.0], [0.31, 3.95, 30.53], [2.86, 6.82, 30.21]], "largest_force_eV_per_A": 0.076}, "notes_on_the_results": {"warnings": ["In the slab of Ba₄Sb₂O, the elements' potentials have shifted from the bulk's by amounts that differ by 0.28 eV, and their mean places its edges."]}, "run_times": ["structure search with the learned potential PET-MAD and D3 (191 atoms): 419 s on 16 vCPUs (AMD EPYC).", "r²SCAN+rVV10 potentials and edges of a bulk crystal in our DFT code, 2 runs (7 to 32 atoms): 7 to 11 s each on 16 vCPUs (AMD EPYC).", "HSE06 band edges of a bulk crystal in our DFT code (32 atoms): 25 s on 60 vCPUs (AMD EPYC).", "HSE06 band edges of a bulk crystal in our DFT code (7 atoms): 7 s on 16 vCPUs (AMD EPYC).", "r²SCAN+rVV10 relaxation of a slab in our DFT code, 3 runs (63 to 191 atoms): 149 to 1,453 s each on 16 vCPUs (Intel Xeon).", "r²SCAN+rVV10 single point of a slab in our DFT code, 3 runs (63 to 191 atoms): 43 to 399 s each on 16 vCPUs (AMD EPYC, Intel Xeon)."]}